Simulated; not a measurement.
{"series": "The size of Pt on a site of Si in crystals with a gap, at the charge 0", "what_changes": "the host", "about": "These values are gathered from the members' own records, and the series may have further members that aren't given here. A pair of members is compared in the methods that have both. The methods disagree on it if two put it in opposite orders, each by more than any stated margin, and it's otherwise too close to tell if one is within that margin. Signs are counted likewise. A percentage is null where the mean size is within the margin. Agreement between methods doesn't show that they're right.", "quantities": [{"quantity": "the relaxation volume, in Å³", "methods_and_checks": ["Plane-wave PAW DFT, from supercells' stresses, with each method on its own lattice. Against measurements, and as a share of their mean size, HSE06 missed the volumes of 12 dopants in Si, Ge, GaAs and diamond by 20% on average, the pressure shifts of 16 levels in Si, Ge, GaAs and InP by 19%, and the traceless dipoles of 6 defects in Si and diamond by 26%, with every clear sign right. Most of those levels' shifts are largely the band's own. No other host was checked, and so no oxide or nitride."], "members": [{"member": "3C-SiC", "HSE06": 6.5, "DD-r²SCAN": 6.7, "r²SCAN": 6.8}, {"member": "4H-SiC", "HSE06": 6.7, "DD-r²SCAN": 6.9, "r²SCAN": 7.0}, {"member": "SiGe ordered as zinc blende", "note": "The search met a lower arrangement of the same atoms, as another defect or with the host rebuilt, so this one is only metastable.", "HSE06": 0.6, "DD-r²SCAN": 0.9, "r²SCAN": 1.0}, {"member": "silicon", "HSE06": -2.1, "DD-r²SCAN": -2.0, "r²SCAN": -1.7}, {"member": "α-quartz", "note": "This volume may depend on the supercell."}, {"member": "β-Si3N4", "HSE06": 5.6, "DD-r²SCAN": 5.7, "r²SCAN": 6.3}]}]}